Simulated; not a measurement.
{"formula": "Sr3Pd7Zn2", "space_group": "R-3m", "property": "plasma frequency and Fermi velocity", "method": {"name": "r²SCAN", "program": "The DFT code and BoltzTraP2 26.3.1", "known_error": "In our tests on 28 metals, its plasma frequencies missed the measured ones by 13% in the median and were mostly too high, most of all in the magnets Fe and FeSn, at 1.7 and 2.6 times the measured."}, "notes": ["BoltzTraP2 interpolated the bands from 663 irreducible k-points. The sums over the Fermi surface are at 300 K, without spin–orbit coupling. The plasma frequency is Drude's, unscreened. All electrons are taken to have one mean free path λ, which isn't calculated. Correlations that make electrons heavier are left out."], "structure": {"cell": {"a": 5.612, "c": 25.447}, "sites": [["Sr", "3a", 0, 0, 0], ["Sr", "6c", 0, 0, 0.1402], ["Pd", "3b", 0, 0, 0.5], ["Pd", "18h", 0.1669, 0.8331, 0.2554], ["Zn", "6c", 0, 0, 0.3331]], "relaxed_in": "r²SCAN", "starting_structure": "a guess, made by putting other elements into another crystal's structure, and relaxing or resizing it with learned potentials"}, "values": {"plasma_frequency_eV": 3.19, "rms_fermi_velocity_1e5_m_per_s": 4.51, "resistivity_times_mean_free_path_1e-16_ohm_m2": 23.1, "lowest_plasma_frequency_eV": 3.17, "highest_plasma_frequency_eV": 3.24, "resistivity_times_mean_free_path_along_best_axis_1e-16_ohm_m2": 21.8, "resistivity_times_mean_free_path_along_worst_axis_1e-16_ohm_m2": 23.7}, "ground_state": {"method": "r²SCAN", "program": "dft", "energy_above_hull_meV_per_atom": 0, "magnetic_order": "none"}, "notes_on_the_results": {"notes": ["The plasma frequency is 3.17 eV in the ab plane and 3.24 along c, with a root mean square of 3.19. On their own k-mesh, these sums have 0.37 states per eV and atom at the Fermi level.", "The resistivity times λ is 23.7 × 10⁻¹⁶ Ω m² in the ab plane and 21.8 along c, with a harmonic mean of 23.1."]}, "run_times": {"this_property": ["r²SCAN single point with band energies (12 atoms, 196 k-points, bands at 42 k-points): 25 s on 4 vCPUs (AMD EPYC).", "r²SCAN single point with band energies, 6 runs (12 atoms, 196 k-points): from 13 s (bands at 98 k-points) to 31 s (bands at 663 k-points) on 16 vCPUs (AMD EPYC), summing to 2.6 min.", "BoltzTraP2, band interpolation and Boltzmann transport, 4 runs (12 atoms, 7 bands): from 3 s (42 irreducible k-points) to 5 s (663 irreducible k-points) on 4 vCPUs (AMD EPYC), summing to 17 s.", "Together these used 44 vCPU-minutes."]}}